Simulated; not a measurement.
{"material": "I4/mmm Ca₄Bi₂O(001) on Fd-3m Si(111)", "family": "junctions of semiconductors and insulators", "design": {"substrate": "Si", "film": "Ca4Bi2O", "fit": 1}, "method": "One abrupt interface between two stoichiometric slabs in vacuum, at 0 K, with the film strained to the substrate. Indices are on the axes of each space group's standard setting. Each crystal was relaxed beforehand in r²SCAN+rVV10 in VASP. The learned potential PET-MAD ranked its faces and endings, and with D3 chose the arrangement, and but for magnetic metals and some other magnets set the film's thinning and inner displacements and each slab's far face, which DFT holds as they are. r²SCAN+rVV10 in our DFT code (PAW, 480 eV, dipole correction) relaxed up to 6 Å on each side of the interface, and the same atoms of each slab alone, for up to three pairs of endings. The values are those of the pair with the highest work of separation less the cost of its two cuts, which is the potential's less what the bare slabs gain in DFT. A bare slab of diamond, Si, Ge or SiC is then run again, as a single point, from parallel and opposed spins on its atoms that lack a fourth neighbour. If that lowers it by over 0.02 J/m², the joined cell is run from the same start. A cell that spin lowers by over 0.005 J/m², and leaves with a force of over 0.3 eV/Å, is relaxed again with it, and each cell's lowest state counts. That is done for the first pair of endings, and for any other that trails it by less than the first's bare slabs gain plus 0.15 J/m², and their ranking then counts each joined cell's gain too. Band edges are those of the unstrained bulk crystals in HSE06, plus any spin–orbit shift, lined up by the atoms' potentials in each slab's middle, and followed to the interface along any field there. The spin–orbit shifts of Ca₄Bi₂O are HSE06's own, on that build. They're how far the whole zone's edges move, against the mean potential, when the coupling is turned on.", "check_against_measurements": {"summary": "The valence offsets were compared with published measurements on 103 pairs, whatever face was measured, and the conduction offsets on 40, many of them derived from measured gaps. They were 0.91 and 0.93 eV off (root mean square). Half of the valence offsets were within 0.38 eV, but 19 missed by over 1 eV, and the worst by 3.9 eV. Sorted afterwards, those with a face that is said to be made neutral by a partly filled plane, or with a warning of a field, did no better than predicting no change, and those with a gap of over 6 eV were about 1.2 eV off. The work and the dipole are unchecked. About a fifth of the library was added after this comparison: most of its magnets, ordered alloys and semimetals, every crystal of over 24 atoms, and those with Pr, Nd or a noble gas.", "properties": {"valence offset": {"bar": "missed, with a mean error in a change of 0.92 eV, against a bar of 0.35 and 1.76 for predicting no change", "least_change_taken_as_resolved": "0.95 eV"}, "conduction offset": {"bar": "missed, with a mean error in a change of 0.70 eV, against a bar of 0.35 and 1.42 for predicting no change", "least_change_taken_as_resolved": "0.95 eV"}}}, "known_limit": "Our DFT code often warns that a k-mesh, which is shifted off Γ, lacks the crystal's symmetry. For 107 bulk crystals with that warning, the HSE06 gaps were within 0.1 eV of VASP's. Its effect on the slabs is untested.", "warnings": ["Nothing tests how far the two crystals would react in time, or whether this interface could be grown. Other faces, endings or oxygen contents can give very different values."], "caution": "Some of these results are doubtful; see the notes after them.", "substrate": {"formula": "Si", "space_group": "Fd-3m", "lattice_lengths_A": [5.431, 5.431, 5.431], "face": "(111)", "cells_in_the_ending": 1, "outer_planes_before_relaxing": "Si, Si at 0.8 Å", "hse06_gap_eV": 1.12, "r2scan_rvv10_gap_without_spin_orbit_coupling_eV": 0.72, "spin_orbit_coupling_included": false, "bare_ionisation_energy_eV": 5.16, "bare_electron_affinity_eV": 4.05}, "film": {"formula": "Ca4Bi2O", "space_group": "I4/mmm", "lattice_lengths_A": [4.722, 4.722, 16.466], "face": "(001)", "cells_in_the_ending": 1, "outer_planes_before_relaxing": "Ca, Bi at 0.4 Å, Ca₂O at 2.7 Å", "on_the_relaxed_bare_face": "each element's outermost atom lies at a depth of 0.0 Å for Ca, 0.2 Å for Bi and 2.5 Å for O", "note": "The lattice lengths are the unstrained crystal's, and the bare levels the strained film's.", "hse06_gap_eV": 0.85, "r2scan_rvv10_gap_without_spin_orbit_coupling_eV": 1.15, "spin_orbit_coupling_included": true, "bare_ionisation_energy_eV": 3.32, "bare_electron_affinity_eV": 2.47}, "fit": "3 cells of Ca₄Bi₂O(001) on 5 of Si(111), with [1-10] along [1-21], in 63.9 Å² and 148 atoms; the film is strained by −0.4% and −4.2% in the plane and +1.4% along its normal", "values": {"valence_offset_eV": 0.39, "conduction_offset_eV": 0.12, "work_of_separation_J_per_m2": 1.08, "shortest_distance_across_A": 2.83, "interface_dipole_eV": -1.46, "alignment": "between types I and II, as the two conduction edges are nearly level"}, "standard_errors": {}, "definitions": {"valence_offset_eV": "The film's valence edge less the substrate's.", "conduction_offset_eV": "The film's conduction edge less the substrate's.", "work_of_separation_J_per_m2": "The energy to part the interface into two relaxed slabs, with the film still strained.", "shortest_distance_across_A": "The shortest distance between an atom of the substrate and one of the film.", "interface_dipole_eV": "How far joining raises the film's levels against the substrate's, from where a common vacuum level puts them."}, "search": ["the learned potential PET-MAD, with D3's dispersion, relaxed 32 placings, and has a work of separation of 1.20 J/m² for this one", "Si ends, before relaxing and in one cell of its face, in Si, Si at 0.8 Å", "Ca₄Bi₂O ends, before relaxing and in one cell of its face, in Ca, Bi at 0.4 Å, Ca₂O at 2.7 Å", "the far face of Si, away from the interface, is capped with hydrogen, which the count of atoms includes"], "other_endings": [], "bonding": "shortest distance across 2.83 Å (Bi–Si, the film's atom first); contacts within 1.17 times their covalent radii and 0.7 Å of both atoms' shortest: Bi–Si 1.6 per nm² at 2.83 Å, Ca–Si 7.8 per nm² at 2.85–3.20 Å", "structure": {"cell_A": [[0.0, 6.652, 0.0], [-9.601, -3.326, 0.0], [0.0, 0.0, 64.0]], "symbols": "Si Si Si Si Si Si Si Si Si Si Si Si Si Si Si Si H Si Si Si Si Si Si Si Si Si Si Si Si Si Si Si Si H Si Si Si Si Si Si Si Si Si Si Si Si Si Si Si Si H Si Si Si Si Si Si Si Si Si Si Si Si Si Si Si Si H Si Si Si Si Si Si Si Si Si Si Si Si Si Si Si Si H Ca Bi Ca Ca O Bi Ca Ca Bi Ca Ca O Bi Ca Ca Bi Ca Ca O Bi Ca Ca Bi Ca Ca O Bi Ca Ca Bi Ca Ca O Bi Ca Ca Bi Ca Ca O Bi Ca Ca Bi Ca Ca O Bi Ca Ca Bi Ca Ca O Bi Ca Ca Bi Ca Ca O Bi Ca", "substrate_atoms": 85, "positions_from_the_learned_potential_A": [[-7.67, 0.0, 9.14], [-5.75, 1.11, 9.89], [-5.75, 1.11, 12.24], [-7.67, 2.22, 13.02], [-7.68, 2.22, 15.37], [-7.68, 0.0, 16.15], [-7.68, 0.0, 18.5], [-5.76, 1.11, 19.29], [-5.76, 1.11, 21.64], [-7.68, 2.22, 22.42], [-7.68, 2.22, 24.78], [-7.68, 0.0, 25.56], [-7.7, 0.01, 27.9], [-5.75, 1.11, 28.64], [-5.81, 1.05, 30.96], [-7.65, 2.2, 31.8], [-7.67, 0.01, 7.64], [-3.83, 0.0, 9.14], [-1.91, 1.11, 9.89], [-1.91, 1.11, 12.24], [-3.83, 2.22, 13.02], [-3.84, 2.22, 15.37], [-3.84, 0.0, 16.15], [-3.84, 0.0, 18.5], [-1.92, 1.11, 19.29], [-1.92, 1.11, 21.64], [-3.84, 2.22, 22.42], [-3.84, 2.22, 24.78], [-3.84, 0.0, 25.56], [-3.83, -0.01, 27.92], [-1.93, 1.11, 28.75], [-1.94, 1.11, 31.16], [-3.98, 2.19, 31.86], [-3.83, 0.01, 7.64], [-5.75, 3.33, 9.14], [-3.83, 4.44, 9.89], [-3.83, 4.44, 12.24], [-5.75, -1.11, 13.02], [-5.76, -1.11, 15.37], [-5.76, 3.33, 16.15], [-5.76, 3.33, 18.5], [-3.84, 4.43, 19.29], [-3.84, 4.43, 21.64], [-5.76, -1.11, 22.42], [-5.76, -1.11, 24.78], [-5.76, 3.33, 25.56], [-5.76, 3.34, 27.9], [-3.82, 4.42, 28.71], [-3.89, 4.42, 31.08], [-5.82, -1.13, 31.8], [-5.75, 3.33, 7.64], [-9.59, -3.32, 9.14], [-7.67, -2.21, 9.89], [-7.67, -2.21, 12.24], [-9.59, -1.11, 13.02], [-0.0, 2.22, 15.37], [-9.6, 3.33, 16.15], [-9.6, 3.33, 18.5], [-7.68, -2.22, 19.29], [-7.68, -2.22, 21.64], [0.0, 2.22, 22.42], [0.0, 2.22, 24.78], [-9.6, -3.33, 25.56], [-0.02, 6.63, 27.92], [-7.71, -2.22, 28.64], [-7.66, -2.28, 30.96], [-9.49, -1.13, 31.87], [-9.59, -3.32, 7.64], [-1.91, 3.33, 9.14], [-9.59, 1.11, 9.89], [-9.59, 1.11, 12.24], [-1.91, 5.55, 13.02], [-1.92, 5.54, 15.37], [-1.92, 3.33, 16.15], [-1.92, 3.33, 18.5], [-0.0, 4.43, 19.29], [-0.0, 4.43, 21.64], [-1.92, 5.54, 22.42], [-1.92, 5.54, 24.78], [-1.92, 3.33, 25.56], [-1.93, 3.3, 27.91], [-0.03, 4.42, 28.71], [-9.58, 1.1, 31.08], [-1.94, 5.51, 31.9], [-1.91, 3.33, 7.64], [-1.94, 2.49, 56.36], [-1.94, 5.81, 56.19], [-3.54, 4.15, 53.78], [-0.34, 4.15, 53.78], [-1.94, 2.49, 53.86], [-1.94, 5.81, 51.43], [-1.94, 2.49, 51.02], [-1.94, 5.81, 48.19], [-1.94, 2.49, 47.78], [-0.34, 4.15, 45.43], [-3.54, 4.15, 45.43], [-1.94, 5.81, 45.43], [-1.94, 2.49, 43.08], [-1.94, 5.81, 42.67], [-1.94, 2.49, 39.83], [-1.94, 5.81, 39.43], [-3.53, 4.12, 37.12], [-0.35, 4.12, 37.12], [-1.94, 2.48, 37.36], [-1.94, 5.81, 34.66], [-1.94, 2.53, 34.07], [-8.34, 2.49, 56.36], [-8.34, -0.84, 56.19], [-0.34, 0.82, 53.78], [-6.74, 4.15, 53.78], [-8.34, 2.49, 53.86], [-8.34, -0.84, 51.43], [-8.34, 2.49, 51.02], [-8.34, -0.84, 48.19], [-8.34, 2.49, 47.78], [-6.74, 4.15, 45.43], [-0.34, 0.82, 45.43], [-8.34, -0.84, 45.43], [-8.34, 2.49, 43.08], [-8.34, -0.84, 42.67], [-8.34, 2.49, 39.83], [-8.34, -0.84, 39.43], [-0.35, 0.85, 37.13], [-6.74, 4.16, 37.13], [-8.34, 2.49, 37.05], [-8.43, -0.83, 34.7], [-8.32, 2.51, 34.54], [-5.14, -0.84, 56.36], [-5.14, 2.49, 56.19], [-6.74, 0.82, 53.78], [-3.54, 0.82, 53.78], [-5.14, -0.84, 53.86], [-5.14, 2.49, 51.43], [-5.14, -0.84, 51.02], [-5.14, 2.49, 48.19], [-5.14, -0.84, 47.78], [-3.54, 0.82, 45.43], [-6.74, 0.82, 45.43], [-5.14, 2.49, 45.43], [-5.14, -0.84, 43.08], [-5.14, 2.49, 42.67], [-5.14, -0.84, 39.83], [-5.14, 2.49, 39.43], [-6.74, 0.83, 37.13], [-3.53, 0.85, 37.13], [-5.14, -0.84, 37.05], [-5.05, 2.49, 34.7], [-5.16, -0.81, 34.54]], "relaxed_positions_A": [[-7.67, 0.0, 9.14], [-5.75, 1.11, 9.89], [-5.75, 1.11, 12.24], [-7.67, 2.22, 13.02], [-7.68, 2.22, 15.37], [-7.68, 0.0, 16.15], [-7.68, 0.0, 18.5], [-5.76, 1.11, 19.29], [-5.76, 1.11, 21.64], [-7.68, 2.22, 22.42], [-7.68, 2.22, 24.78], [-7.68, 0.0, 25.56], [-7.69, 0.01, 27.91], [-5.75, 1.11, 28.66], [-5.8, 1.01, 30.99], [-7.64, 2.15, 31.83], [-7.67, 0.01, 7.64], [-3.83, 0.0, 9.14], [-1.91, 1.11, 9.89], [-1.91, 1.11, 12.24], [-3.83, 2.22, 13.02], [-3.84, 2.22, 15.37], [-3.84, 0.0, 16.15], [-3.84, 0.0, 18.5], [-1.92, 1.11, 19.29], [-1.92, 1.11, 21.64], [-3.84, 2.22, 22.42], [-3.84, 2.22, 24.78], [-3.84, 0.0, 25.56], [-3.83, -0.0, 27.92], [-1.92, 1.12, 28.72], [-1.92, 1.09, 31.12], [-3.94, 2.16, 31.79], [-3.83, 0.01, 7.64], [-5.75, 3.33, 9.14], [-3.83, 4.44, 9.89], [-3.83, 4.44, 12.24], [-5.75, -1.11, 13.02], [-5.76, -1.11, 15.37], [-5.76, 3.33, 16.15], [-5.76, 3.33, 18.5], [-3.84, 4.43, 19.29], [-3.84, 4.43, 21.64], [-5.76, -1.11, 22.42], [-5.76, -1.11, 24.78], [-5.76, 3.33, 25.56], [-5.75, 3.33, 27.91], [-3.82, 4.43, 28.71], [-3.88, 4.41, 31.08], [-5.8, -1.17, 31.83], [-5.75, 3.33, 7.64], [-9.59, -3.32, 9.14], [-7.67, -2.21, 9.89], [-7.67, -2.21, 12.24], [-9.59, -1.11, 13.02], [0.0, 2.22, 15.37], [-9.6, 3.33, 16.15], [-9.6, 3.33, 18.5], [-7.68, -2.22, 19.29], [-7.68, -2.22, 21.64], [0.0, 2.22, 22.42], [0.0, 2.22, 24.78], [-9.6, -3.33, 25.56], [-0.01, 6.65, 27.92], [-7.69, -2.21, 28.66], [-7.64, -2.32, 31.0], [-9.5, -1.17, 31.79], [-9.59, -3.32, 7.64], [-1.91, 3.33, 9.14], [-9.59, 1.11, 9.89], [-9.59, 1.11, 12.24], [-1.91, 5.55, 13.02], [-1.92, 5.54, 15.37], [-1.92, 3.33, 16.15], [-1.92, 3.33, 18.5], [0.0, 4.43, 19.29], [0.0, 4.43, 21.64], [-1.92, 5.54, 22.42], [-1.92, 5.54, 24.78], [-1.92, 3.33, 25.56], [-1.92, 3.32, 27.91], [-0.02, 4.43, 28.71], [-9.56, 1.08, 31.09], [-1.92, 5.5, 31.89], [-1.91, 3.33, 7.64], [-1.94, 2.52, 56.42], [-1.94, 5.84, 56.25], [-3.54, 4.18, 53.84], [-0.34, 4.18, 53.84], [-1.94, 2.52, 53.92], [-1.94, 5.84, 51.49], [-1.94, 2.52, 51.08], [-1.94, 5.84, 48.25], [-1.94, 2.52, 47.84], [-0.34, 4.18, 45.49], [-3.54, 4.18, 45.49], [-1.94, 5.84, 45.49], [-1.94, 2.52, 43.14], [-1.94, 5.84, 42.73], [-1.94, 2.52, 39.9], [-1.94, 5.84, 39.49], [-3.52, 4.15, 37.16], [-0.36, 4.15, 37.16], [-1.94, 2.51, 37.48], [-1.94, 5.83, 34.7], [-1.94, 2.53, 33.98], [-8.34, 2.52, 56.42], [-8.34, -0.81, 56.25], [-0.34, 0.85, 53.84], [-6.74, 4.18, 53.84], [-8.34, 2.52, 53.92], [-8.34, -0.81, 51.49], [-8.34, 2.52, 51.08], [-8.34, -0.81, 48.25], [-8.34, 2.52, 47.84], [-6.74, 4.18, 45.49], [-0.34, 0.85, 45.49], [-8.34, -0.81, 45.49], [-8.34, 2.52, 43.14], [-8.34, -0.81, 42.73], [-8.34, 2.52, 39.9], [-8.34, -0.81, 39.49], [-0.36, 0.88, 37.17], [-6.74, 4.19, 37.19], [-8.35, 2.52, 37.15], [-8.41, -0.79, 34.82], [-8.3, 2.56, 34.58], [-5.14, -0.81, 56.42], [-5.14, 2.52, 56.25], [-6.74, 0.85, 53.84], [-3.54, 0.85, 53.84], [-5.14, -0.81, 53.92], [-5.14, 2.52, 51.49], [-5.14, -0.81, 51.08], [-5.14, 2.52, 48.25], [-5.14, -0.81, 47.84], [-3.54, 0.86, 45.49], [-6.74, 0.85, 45.49], [-5.14, 2.52, 45.49], [-5.14, -0.81, 43.14], [-5.14, 2.52, 42.73], [-5.14, -0.81, 39.9], [-5.14, 2.52, 39.49], [-6.74, 0.87, 37.19], [-3.52, 0.88, 37.17], [-5.13, -0.8, 37.15], [-5.07, 2.53, 34.83], [-5.18, -0.76, 34.58]], "largest_force_eV_per_A": 0.041}, "spins_of_the_dangling_bonds": ["from a start with opposed spins, and in our DFT code's spheres, the 5 atoms with dangling bonds on Si's joining face keep 0.22 to 0.23 µB, of both signs, when it's bare, and 0.00 to 0.08 µB in the joined cell", "spin on the dangling bonds of its joining face lowers Si's bare slab by 0.21 J/m², once it's relaxed again", "starting the dangling bonds with spin lowers the joined cell by 0.01 J/m²"], "notes_on_the_results": {"warnings": ["Alone, the slab of Si isn't fully reconstructed, and only its spins keep states out of the depths of its gap. Its bare levels, the dipole and the work may therefore be far from a real surface's, and so may the line-up where the crystals hardly bond.", "The joined cell has next to no gap in r²SCAN, so the offsets depend on how the states there are filled.", "The dangling bonds' spins were started only in the collinear ways that the method names, on structures that were found without them. r²SCAN often favours magnetism too much, and the real face may have none.", "The comparison with measurements had no search of the whole zone, and took every spin–orbit shift from r²SCAN, so it doesn't test how the edges of Ca₄Bi₂O are found here."]}, "run_times": ["structure search with the learned potential PET-MAD and D3 (148 atoms): 311 s on 16 vCPUs (AMD EPYC).", "r²SCAN+rVV10 potentials and edges of a bulk crystal in our DFT code, 2 runs (2 to 7 atoms): 5 to 9 s each on 16 vCPUs (Intel Xeon).", "HSE06 band edges of a bulk crystal in our DFT code, 2 runs (2 to 7 atoms): 6 to 7 s each on 16 vCPUs (AMD EPYC, Intel Xeon).", "r²SCAN+rVV10 relaxation of a slab in our DFT code, 3 runs (63 to 148 atoms): 105 to 615 s each on 16 vCPUs (AMD EPYC).", "r²SCAN+rVV10 single point of a slab in our DFT code, 3 runs (63 to 148 atoms): 35 to 286 s each on 16 vCPUs (AMD EPYC, Intel Xeon).", "r²SCAN+rVV10 single point of a slab, from further starts of its spins, in our DFT code, 4 runs (85 to 148 atoms): 40 to 664 s each on 16 vCPUs (AMD EPYC, Intel Xeon).", "r²SCAN+rVV10 relaxation of a slab, from further starts of its spins, in our DFT code (85 atoms): 203 s on 16 vCPUs (Intel Xeon).", "HSE06 band edges of Si, at listed points and over the zone, in our DFT code (2 atoms): 7 s on 16 vCPUs (AMD EPYC).", "HSE06 band edges of Ca₄Bi₂O, at listed points and over the zone, in our DFT code (7 atoms): 16 s on 16 vCPUs (Intel Xeon).", "HSE06 band edges of Ca₄Bi₂O over the zone, without and with spin–orbit coupling, each started from r²SCAN, in our DFT code (7 atoms): 54 s on 16 vCPUs (Intel Xeon)."]}